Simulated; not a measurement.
{"formula": "LaGd3S6", "space_group": "P2_1/m", "property": "magnetic ground state among collinear orders", "method": {"name": "r²SCAN", "program": "dft", "known_error": "On compounds whose moments are Gd's in our tests, it told rightly whether a magnet has a net moment or is an antiferromagnet in 74 of 88, and gave a net moment to 14 of the 68 antiferromagnets. Its competing phases and elements may have used any of our builds. Put on one zero, their energies agreed within 0.13 meV per atom in nine of ten, but about one magnetic run in fifty ended in another state."}, "notes": ["The moments are spins alone, and a site's is that within a sphere whose radius is about 0.4 of its atom's shortest bond.", "A label such as Gd1 counts that element's sites, in the structure's order.", "The gap in r²SCAN is typically 20 to 30% too narrow, by our tests."], "caution": "Some of these results are doubtful; see the notes after them.", "values": {"magnetic_order": "antiferromagnetic", "kind_of_order_is_decided_in_this_method": false, "net_moment_μB_per_formula_unit": 0.0, "site_moments_μB": {"Gd1": [6.95, -6.95], "Gd2": [6.95, -6.95], "Gd3": [6.97, -6.97]}, "list_of_orders": [{"order": "spins opposed in none of the Gd2–Gd2 pairs at 4.06 Å, half of the Gd1–Gd1 pairs at 4.06 Å, none of the Gd3–Gd3 pairs at 4.49 Å, all of the Gd1–Gd2 pairs at 4.69 Å and all of the Gd2–Gd3 pairs at 5.27 Å", "energy_meV_per_magnetic_atom": -1.7}, {"order": "the ground state's order (spins opposed in none of the Gd2–Gd2 pairs at 4.06 Å, half of the Gd1–Gd1 pairs at 4.06 Å, all of the Gd3–Gd3 pairs at 4.49 Å, all of the Gd1–Gd2 pairs at 4.69 Å and none of the Gd2–Gd3 pairs at 5.27 Å)", "energy_meV_per_magnetic_atom": -1.7}, {"order": "spins opposed in none of the Gd2–Gd2 pairs at 4.06 Å, half of the Gd1–Gd1 pairs at 4.06 Å, none of the Gd3–Gd3 pairs at 4.49 Å, none of the Gd1–Gd2 pairs at 4.69 Å and all of the Gd2–Gd3 pairs at 5.27 Å", "energy_meV_per_magnetic_atom": -1.7}, {"order": "parallel spins", "energy_meV_per_magnetic_atom": 0}]}, "structure": {"cell": {"a": 11.19, "b": 4.057, "c": 11.482, "beta": 108.53}, "sites": [["La", "2e", 0.0499, 0.25, 0.1936], ["Gd", "2e", 0.1614, 0.25, 0.5868], ["Gd", "2e", 0.4423, 0.25, 0.3323], ["Gd", "2e", 0.68, 0.25, 0.0026], ["S", "2e", 0.1181, 0.25, 0.9623], ["S", "2e", 0.3953, 0.25, 0.5582], ["S", "2e", 0.4775, 0.25, 0.1105], ["S", "2e", 0.7337, 0.25, 0.7721], ["S", "2e", 0.805, 0.25, 0.2519], ["S", "2e", 0.9178, 0.25, 0.5941]], "relaxed_in": "r²SCAN", "starting_structure": "a guess, made by putting other elements into another crystal's structure, and relaxing or resizing it with learned potentials"}, "ground_state": {"method": "r²SCAN", "program": "dft", "energy_above_hull_meV_per_atom": 0}, "notes_on_the_results": {"notes": ["By their coarse meshes of k-points, the list's energies can be several meV off.", "The magnetic order is undecided, since the lowest states are too close to rank with confidence. One of them has a net moment of 7.0 μB per formula unit, and the values are for another. Spins are opposed in half of the Gd1–Gd1 pairs at 4.06 Å and in all of the Gd2–Gd3 pairs at 4.17 Å. The spins form alternating (101) layers, 3.0 to 3.6 Å apart. The pairs that S bridges at over 140° are Gd–S–Gd at 5.27 Å (140°), all parallel.", "This is the lowest state found from 40 collinear starts. The list's distances and energies, per Gd, are from rougher runs with fewer k-points, on the structure relaxed from parallel spins. With the full k-points, and relaxed only where that promised a gain, this state lies 1.7 meV per Gd below parallel spins. Relaxing this order promised next to no gain, so its structure is the one to which the parallel start relaxed. In the rougher runs, an opposed order at −1.4 meV per Gd has a gap in r²SCAN that is 0.18 eV wider than parallel spins'. The list leaves out further states, from −1.6 up."]}}